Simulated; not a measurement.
{"reaction": "SiCl(CH3)2(NH2) + NH3 → SiCl(CH3)(NH2)2 + CH4", "what": "Protolysis in the gas: the NH2 of NH3 takes the place of CH3 on Si, and that leaves with its H.", "about": "One reaction of two uncharged molecules in the gas. The first is a precursor for atomic layer or chemical vapour deposition, a fragment of one or the product of its earlier exchanges, and the other a co-reactant, etchant, by-product or radical that it may meet. Such reactions run where doses overlap, and are only analogues of those on a surface. The reaction was listed by rule, so the same pair may react faster in another way, and its molecules may never have been made. Each is taken as a monomer, though some, such as BH3 and many of Al's, dimerise. Formulas show which atoms are joined, and no multiple bonds.", "method": {"program": "PySCF 2.15.1, in Gaussian basis sets with density fitting. Elements beyond Kr have scalar-relativistic core potentials, and lighter ones no relativity.", "search": "The learned potential OrbMol-v2 searched each molecule's shapes, conformers and spins. It sought the path from random guesses with the bonds half made, and by drawing the free molecules together, and followed each saddle down on both sides. Isomers of one complex are taken to interconvert freely.", "structures": "The lowest few forms of each molecule and the lowest path's saddles were relaxed in ωB97X-D3(BJ), in def2-TZVP with def2-SVP on C and H. So were that path's intermediates, and the reactants' complex and the deepest one where the potential binds them by over 34 kJ/mol, in one whole spin. That functional also gave the harmonic vibrations (by finite differences), the dipoles, the Mayer bond orders and the Hirshfeld charges, whose free atoms are spherical, spin-restricted Hartree–Fock ones.", "energies": "Single points on those structures in def2-TZVPD, with no counterpoise correction. ωB97M-V is the main method, and each molecule has the spin that is lowest in it. Open shells are unrestricted, and so is a singlet saddle, pair's complex or molecule with a partly filled d shell, where ωB97X-D3(BJ) finds that lower. Those states were tested for stability only in that functional, from which the others start. The d⁰ molecules of Cr, Ru and Os were tested too, unless a doubt says otherwise, but are taken as open shells only where all four functionals prefer that by 8 kJ/mol or more, since exact exchange favours it. Other singlet molecules are restricted and untested. r²SCAN has no exact exchange, and usually puts barriers too low. Spin–orbit coupling is left out, but for the levels of free O, OH and halogen atoms, which are from separate first-order PBE0 runs in our DFT code.", "CCSD(T)": "On restricted Hartree–Fock orbitals with a frozen core, in def2-TZVPP, plus MP2's change on going to def2-QZVPP. It isn't extrapolated to a complete basis. Transition metals' outer s and p shells, and the d shells of Ga to Br and In to I, are correlated in these valence bases with no counterpoise correction, which overbinds their saddles and complexes (by up to 26 kJ/mol, or 39%, in a few tests in MP2).", "thermal_terms": "Ideal gases at 1 bar, of rigid rotors with unscaled harmonic vibrations, each in one conformer. The entropy of modes under about 100 cm⁻¹ is damped by Grimme's formula. All the methods share these terms.", "rates": "Transition-state theory from the free reactants over each saddle, with Eckart's tunnelling. That is in series with their meeting, as hard spheres 5 Å across, and with the products' parting, by detailed balance with such a meeting (or for a single product, with its falling apart at kT/h). They're forward rates, in the limit of high pressure, with any complex in a steady state. An error of 10 kJ/mol changes one eightfold at 300 °C. The shared entropies' error can be tenfold too, and isn't in the spread."}, "known_errors": ["Against measurements on small molecules, ωB97M-V missed three of our five marks. Its reaction enthalpies are off by 7 kJ/mol on average (8%) in 27 cases with no transition metal, which passed, and by 20 (24%) in 14 with one, which missed. Its 16 rates of abstraction are off threefold on average, which passed. Its 12 other rates are off twentyfold, and their changes between like cases by 106%, which missed. The worst are its only two of transition metals: Ti(NMe2)4 with NH3 is ten million times too slow, for no known reason, and Fe(CO)4 with H2, which changes spin, 20,000 times too fast. Its 20 activation energies are off by 7 kJ/mol (42%), which missed. In that order CCSD(T), which lacks that Ti case, is off by 6%, 16%, elevenfold, eightfold and 21%. Four more cases have no calculated rate. Nearly all the rates are of silanes and germanes, and none is of Mo, W, Ru, Rh or Ir, nor of an exchange between centres, a silylation, an addition to an oxo or a transfer of O.", "In 47 random cases with a rate, most of them small, a separate search from other random starts gave one over ten times higher in 1 (2%), by 300,000 times, and over ten times lower in 2.", "DFT refines only the potential's lowest saddle for a stage, unless that fails. "], "molecules": {"SiCl(CH3)2(NH2)": {"spin": "singlet", "reacting_bonds": ["Si–C 1.86 Å, order 1.16"], "charges_e": ["Si +0.41"], "dipole_D": 1.94, "symmetry_number": 1}, "NH3": {"spin": "singlet", "reacting_bonds": ["H–N 1.01 Å, order 1.00"], "dipole_D": 1.7, "symmetry_number": 3}, "SiCl(CH3)(NH2)2": {"spin": "singlet", "reacting_bonds": ["Si–N 1.70 Å, order 1.24"], "charges_e": ["Si +0.43"], "dipole_D": 2.16, "symmetry_number": 1}, "CH4": {"spin": "singlet", "reacting_bonds": ["H–C 1.10 Å, order 1.00"], "dipole_D": 0.0, "symmetry_number": 12}}, "reaction_enthalpy_at_298_K_kJ_mol": {"ωB97M-V": -64.9, "PW6B95-D3(BJ)": -66.1, "PBE0-D3(BJ)": -60.6, "r²SCAN-D4": -65.9, "CCSD(T)": -65.2, "range": "5.5 kJ/mol, 9% of their mean size", "signs": "agree"}, "of_which_zero_point_kJ_mol": -0.5, "reaction_entropy_at_298_K_J_mol_K": -4.3, "ωB97M-V_reaction_free_energy_at_1_bar_kJ_mol": {"100 °C": -63.3, "200 °C": -63.0, "300 °C": -62.7, "400 °C": -62.3}, "paths": [{"whole_spin": "singlet", "tries": 176, "path": "The lowest found. A lower one may exist.", "stages": [{"saddle_between": "the reactants' complex and the products' complex, by descents on the potential, whose saddle is like this one", "imaginary_mode_cm-1": "1432i", "enthalpy_over_the_free_reactants_at_298_K_kJ_mol": {"ωB97M-V": 169.6, "PW6B95-D3(BJ)": 169.0, "PBE0-D3(BJ)": 159.0, "r²SCAN-D4": 156.6, "CCSD(T)": 177.3, "range": "20.7 kJ/mol, 12% of their mean size", "signs": "agree"}, "of_which_zero_point_kJ_mol": -0.5, "entropy_at_298_K_J_mol_K": -157.1, "parting": ["Si–C 2.30 Å, order 0.59", "H–N 1.22 Å, order 0.50"], "forming": ["Si–N 1.85 Å, order 0.78", "H–C 1.49 Å, order 0.38"], "other_bonds_between_the_two": ["Si–H 1.89 Å, order 0.15"], "charge_on_the_first_reactants_atoms_e": -0.19, "structure_Å": "C 0.00 0.00 0.00; H 0.19 -0.73 0.80; H 0.62 -0.25 -0.87; H -1.06 -0.10 -0.27; Si 0.30 1.70 0.69; C 1.78 2.15 -1.00; H 1.59 1.83 -2.04; H 2.38 3.08 -1.04; H 2.44 1.37 -0.58; N 1.51 2.25 1.75; H 2.46 2.45 1.46; H 1.35 2.29 2.74; Cl -1.21 1.57 2.26; N -0.60 3.01 -0.25; H -0.72 3.87 0.26; H 0.46 2.82 -0.83; H -1.48 2.72 -0.67"}]}], "rates": {"°C": [100, 200, 300, 400], "log10_rate_constant_cm3_per_molecule_and_s": {"ωB97M-V": [-37.6, -32.8, -29.5, -27.2], "PW6B95-D3(BJ)": [-37.5, -32.7, -29.5, -27.1], "PBE0-D3(BJ)": [-36.1, -31.6, -28.5, -26.3], "r²SCAN-D4": [-35.8, -31.3, -28.3, -26.1], "CCSD(T)": [-38.7, -33.6, -30.2, -27.7], "range": [2.9, 2.3, 1.9, 1.6]}, "ωB97M-V_log10_chance_per_collision": [-28.4, -23.6, -20.4, -18.0], "ωB97M-V_limited_at_300_°C_by": "a saddle", "ωB97M-V_tunnelling_factor_at_the_highest_saddle": [5.8, 2.6, 1.8, 1.5]}, "run_times": ["search over shapes, conformers and spins, with the learned potential OrbMol-v2, 4 runs (4 to 13 atoms): 9 to 34 s each on 4 vCPUs (AMD EPYC, Intel Xeon).", "ωB97X-D3(BJ) relaxations and vibrations, and single points in four functionals, in PySCF, 2 runs (12 to 13 atoms): 196 to 283 s each on 8 vCPUs (AMD EPYC, Intel Xeon).", "ωB97X-D3(BJ) relaxations and vibrations, and single points in four functionals, in PySCF, 2 runs (4 to 5 atoms): 15 to 16 s each on 4 vCPUs (AMD EPYC).", "search for a reaction's path, with the learned potential OrbMol-v2, 2 runs (17 atoms): 434 to 607 s each on 16 vCPUs (AMD EPYC).", "ωB97X-D3(BJ) saddle search and vibrations, and single points in four functionals, in PySCF (17 atoms): 1,026 s on 8 vCPUs (AMD EPYC).", "CCSD(T) in a triple-zeta basis, and MP2 in that and a quadruple-zeta one, in PySCF (17 atoms): 1,928 s on 16 vCPUs (AMD EPYC).", "CCSD(T) in a triple-zeta basis, and MP2 in that and a quadruple-zeta one, in PySCF, 2 runs (12 to 13 atoms): 643 to 918 s each on 8 vCPUs (AMD EPYC, Intel Xeon).", "CCSD(T) in a triple-zeta basis, and MP2 in that and a quadruple-zeta one, in PySCF, 2 runs (4 to 5 atoms): 7 to 8 s each on 4 vCPUs (AMD EPYC)."]}